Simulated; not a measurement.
{"material": "amorphous Si₄₁Al₃₁Sr₁₉Y₉ oxide", "family": "silicate, aluminate and oxynitride glasses", "design": {"Al": 31, "Mg": 0, "Sr": 19, "La": 0, "Y": 9, "Sc": 0, "Ta": 0, "Ti": 0, "nitrogen": 0}, "nominal_atomic_percent": {"Si": 15.71, "Al": 11.88, "Sr": 7.28, "Y": 3.45, "O": 61.69}, "method": "One small cell of this glass, which a learned potential quenched from the melt. r²SCAN in the DFT code relaxed the atoms without spin, in a cell whose volume the potential had set, and HSE06 was run on the result. A gap lies between a cell's highest filled and lowest empty levels at Γ, so tail and defect states count. The formation energy is from the elements' crystals and O₂ and N₂ molecules, with no correction. The quench is many orders of magnitude faster than any real melt's, and the glass has no hydrogen or pores, so a deposited film may be denser or lighter. This composition may crystallise or unmix when it is really melted.", "check_against_measurements": "None of these values has been checked against measurements.", "atoms_in_the_cell": {"Al": 10, "O": 50, "Si": 13, "Sr": 6, "Y": 2}, "shows_crystalline_order": false, "formation_energy_ev_per_atom": -3.149, "r2scan_gap_ev": 4.508, "hse06_gap_ev": 5.594, "relaxation": {"converged": true, "steps": 9, "energy_change_ev": -0.089, "largest_force_left_ev_per_angstrom": 0.015}, "structure_from_the_learned_potential": {"cubic_cell_side_angstrom": 10.441, "positions_angstrom": {"Al": [[4.67, 4.749, 5.565], [5.274, 0.224, 5.757], [1.874, 8.785, 7.929], [2.782, 0.762, 1.474], [7.566, 3.655, 5.819], [5.357, 2.33, 0.457], [8.593, 2.952, 0.555], [8.989, 9.196, 7.565], [5.496, 7.529, 3.179], [3.161, 2.328, 4.187]], "O": [[8.711, 4.742, 6.574], [4.992, 8.514, 1.8], [9.678, 2.085, 1.692], [1.562, 4.928, 9.481], [8.064, 8.043, 8.491], [5.401, 5.818, 2.784], [9.167, 9.981, 3.71], [6.975, 8.085, 3.961], [4.006, 7.799, 4.112], [2.312, 1.932, 2.719], [1.711, 9.861, 1.602], [10.179, 2.013, 6.976], [8.54, 0.302, 8.191], [6.822, 0.163, 4.859], [6.354, 4.77, 5.248], [5.922, 6.705, 9.067], [2.543, 1.747, 0.022], [4.699, 0.625, 1.006], [4.327, 6.347, 6.272], [4.952, 1.082, 7.214], [9.024, 2.704, 9.339], [1.741, 2.179, 5.283], [6.984, 10.322, 2.034], [1.994, 7.456, 9.106], [6.345, 9.197, 10.144], [0.328, 4.317, 3.4], [10.209, 6.262, 5.196], [7.841, 7.206, 0.555], [7.027, 2.347, 0.957], [2.619, 10.167, 8.659], [0.973, 4.309, 6.551], [4.563, 1.304, 4.464], [4.342, 3.709, 6.937], [2.544, 8.31, 6.355], [8.906, 4.661, 0.717], [6.841, 2.834, 7.162], [8.466, 8.796, 5.919], [2.139, 2.296, 7.962], [4.918, 3.202, 1.973], [10.345, 6.296, 7.896], [3.215, 5.12, 1.494], [5.084, 8.947, 6.172], [5.086, 2.879, 9.268], [9.282, 6.414, 2.614], [3.79, 4.097, 4.091], [8.146, 2.718, 4.418], [0.259, 9.082, 7.391], [10.392, 6.776, 0.172], [1.255, 6.951, 3.282], [0.357, 0.88, 9.34]], "Si": [[7.849, 9.374, 4.501], [3.961, 7.865, 5.721], [0.096, 5.904, 3.58], [4.34, 4.645, 2.522], [9.052, 6.218, 1.007], [1.972, 1.112, 9.092], [5.334, 2.572, 7.647], [10.173, 5.362, 6.577], [1.204, 2.713, 6.728], [5.791, 9.752, 1.13], [9.542, 1.509, 8.435], [0.818, 6.313, 9.259], [6.98, 7.74, 9.669]], "Sr": [[6.964, 6.851, 6.55], [1.27, 3.692, 1.039], [0.555, 8.682, 4.909], [9.656, 10.063, 1.197], [3.951, 5.273, 8.907], [2.612, 7.622, 1.503]], "Y": [[6.567, 1.728, 3.189], [10.183, 2.252, 3.767]]}}, "structure_relaxed_by_dft": {"cubic_cell_side_angstrom": 10.441, "positions_angstrom": {"Al": [[4.68, 4.759, 5.561], [5.296, 0.232, 5.808], [1.865, 8.78, 7.945], [2.772, 0.754, 1.457], [7.569, 3.651, 5.826], [5.356, 2.32, 0.456], [8.565, 2.927, 0.55], [8.992, 9.214, 7.559], [5.489, 7.549, 3.191], [3.165, 2.325, 4.188]], "O": [[8.745, 4.713, 6.561], [4.991, 8.508, 1.782], [9.674, 2.065, 1.689], [1.572, 4.908, 9.45], [8.108, 8.057, 8.528], [5.359, 5.839, 2.815], [9.177, 9.988, 3.735], [6.966, 8.116, 3.963], [4.0, 7.851, 4.122], [2.357, 1.934, 2.701], [1.707, 9.855, 1.595], [10.165, 2.034, 6.959], [8.517, 0.326, 8.147], [6.842, 0.187, 4.901], [6.367, 4.782, 5.275], [5.913, 6.764, 9.049], [2.539, 1.744, 0.008], [4.703, 0.625, 1.036], [4.354, 6.364, 6.264], [4.92, 1.08, 7.261], [8.992, 2.702, 9.331], [1.718, 2.157, 5.254], [6.98, 10.298, 2.089], [1.965, 7.445, 9.119], [6.398, 9.229, 10.17], [0.335, 4.337, 3.362], [10.236, 6.256, 5.174], [7.806, 7.171, 0.555], [7.017, 2.282, 0.958], [2.622, 10.136, 8.709], [0.997, 4.292, 6.523], [4.57, 1.307, 4.496], [4.367, 3.722, 6.943], [2.556, 8.313, 6.373], [8.865, 4.626, 0.757], [6.844, 2.801, 7.146], [8.468, 8.779, 5.92], [2.143, 2.244, 7.923], [4.935, 3.224, 1.965], [10.373, 6.29, 7.855], [3.184, 5.12, 1.502], [5.106, 8.948, 6.197], [5.107, 2.896, 9.277], [9.291, 6.428, 2.592], [3.796, 4.085, 4.096], [8.133, 2.725, 4.405], [0.264, 9.11, 7.386], [10.363, 6.699, 0.14], [1.26, 6.974, 3.257], [0.351, 0.898, 9.305]], "Si": [[7.849, 9.387, 4.517], [3.976, 7.882, 5.733], [0.107, 5.925, 3.553], [4.319, 4.649, 2.523], [9.021, 6.186, 1.001], [1.969, 1.094, 9.079], [5.339, 2.57, 7.66], [10.196, 5.349, 6.549], [1.2, 2.694, 6.708], [5.803, 9.752, 1.148], [9.524, 1.521, 8.416], [0.813, 6.28, 9.236], [6.989, 7.765, 9.669]], "Sr": [[6.957, 6.853, 6.586], [1.264, 3.687, 1.011], [0.585, 8.689, 4.918], [9.626, 10.048, 1.249], [3.957, 5.305, 8.901], [2.619, 7.633, 1.474]], "Y": [[6.535, 1.717, 3.204], [10.146, 2.302, 3.763]]}}, "run_times": ["a learned potential's quench at 7 K/ps in LAMMPS, 4 melts to a run, 4 runs (399 to 402 atoms): 4,333 to 4,568 s each on 4 vCPUs (AMD EPYC).", "a learned potential's quench of 6 small cells in LAMMPS (78 atoms): 253 s on 4 vCPUs (AMD EPYC).", "r²SCAN relaxation, 6 runs (76 to 81 atoms): 38 to 66 s each on 16 vCPUs (AMD EPYC, Intel Xeon).", "r²SCAN single point, 6 runs (76 to 81 atoms): 10 to 12 s each on 16 vCPUs (AMD EPYC, Intel Xeon).", "HSE06 single point, 6 runs (76 to 81 atoms): 18 to 26 s each on 16 vCPUs (AMD EPYC, Intel Xeon)."]}